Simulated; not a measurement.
{"material": "P-4m2 AlInP₂(001) [zincblende (100)] on I4₁/a BaMoO₄(001)", "family": "junctions of semiconductors and insulators", "design": {"substrate": "BaMoO4", "film": "AlInP2", "fit": 1}, "method": "One abrupt interface between two stoichiometric slabs in vacuum, at 0 K, with the film strained to the substrate. Indices are on the axes of each space group's standard setting. Each crystal was relaxed beforehand in r²SCAN+rVV10 in VASP. The learned potential PET-MAD ranked its faces and endings, and with D3 chose the arrangement, and but for magnetic metals and some other magnets set the film's thinning and inner displacements and each slab's far face, which DFT holds as they are. r²SCAN+rVV10 in our DFT code (PAW, 480 eV, dipole correction) relaxed up to 6 Å on each side of the interface, and the same atoms of each slab alone, for up to three pairs of endings. The values are those of the pair with the highest work of separation less the cost of its two cuts, which is the potential's less what the bare slabs gain in DFT. Band edges are those of the unstrained bulk crystals in HSE06, plus any spin–orbit shift from r²SCAN in VASP, lined up by the atoms' potentials in each slab's middle, and followed to the interface along any field there.", "check_against_measurements": {"summary": "The valence offsets were compared with published measurements on 103 pairs, whatever face was measured, and the conduction offsets on 40, many of them derived from measured gaps. They were 0.91 and 0.93 eV off (root mean square). Half of the valence offsets were within 0.38 eV, but 19 missed by over 1 eV, and the worst by 3.9 eV. Sorted afterwards, those with a face that is said to be made neutral by a partly filled plane, or with a warning of a field, did no better than predicting no change, and those with a gap of over 6 eV were about 1.2 eV off. The work and the dipole are unchecked. About a fifth of the library was added after this comparison: most of its magnets, ordered alloys and semimetals, every crystal of over 24 atoms, and those with Pr, Nd or a noble gas.", "properties": {"valence offset": {"bar": "missed, with a mean error in a change of 0.92 eV, against a bar of 0.35 and 1.76 for predicting no change", "least_change_taken_as_resolved": "0.95 eV"}, "conduction offset": {"bar": "missed, with a mean error in a change of 0.70 eV, against a bar of 0.35 and 1.42 for predicting no change", "least_change_taken_as_resolved": "0.95 eV"}}}, "warnings": ["Under this face, AlInP₂'s ordered cell has planes with unlike shares of In and Al, where a random alloy's are alike. So its bare levels and the values belong to this ordering and ending, and needn't be the alloy's.", "AlInP₂ is a small ordered cell, which stands for a crystal whose mixed atoms are usually disordered. Its gap and band edges may differ from a random one's by a few tenths of an eV.", "Nothing tests how far the two crystals would react in time, or whether this interface could be grown. Other faces, endings or oxygen contents can give very different values."], "caution": "Some of these results are doubtful; see the notes after them.", "substrate": {"formula": "BaMoO4", "space_group": "I4_1/a", "lattice_lengths_A": [5.588, 5.588, 12.626], "face": "(001)", "cells_in_the_ending": 1, "outer_planes_before_relaxing": "O₂, BaMo at 1.0 Å, O₂ at 2.0 Å", "on_the_relaxed_bare_face": "each element's outermost atom lies at a depth of 0.0 Å for O, 0.9 Å for Ba and 1.0 Å for Mo", "hse06_gap_eV": 5.52, "r2scan_rvv10_gap_without_spin_orbit_coupling_eV": 4.45, "spin_orbit_coupling_included": true, "bare_ionisation_energy_eV": 7.99, "bare_electron_affinity_eV": 2.47}, "film": {"formula": "AlInP2", "space_group": "P-4m2", "lattice_lengths_A": [4.0, 4.0, 5.688], "face": "(001)", "cells_in_the_ending": 2, "outer_planes_before_relaxing": "In, P₂ at 1.5 Å, Al₂ at 2.8 Å", "on_the_relaxed_bare_face": "each element's outermost atom lies at a depth of 0.0 Å for In, 0.4 Å for P and 1.7 Å for Al", "note": "The lattice lengths are the unstrained crystal's, and the bare levels the strained film's.", "hse06_gap_eV": 2.19, "r2scan_rvv10_gap_without_spin_orbit_coupling_eV": 1.84, "spin_orbit_coupling_included": true, "bare_ionisation_energy_eV": 5.15, "bare_electron_affinity_eV": 2.96}, "fit": "2 cells of AlInP₂(001) on 1 of BaMoO₄(001), with [110] along [100], in 31.2 Å² and 68 atoms; the film is strained by −1.2% and −1.2% in the plane and +1.3% along its normal", "values": {"valence_offset_eV": 3.96, "conduction_offset_eV": 0.62, "work_of_separation_J_per_m2": 0.8, "shortest_distance_across_A": 2.37, "interface_dipole_eV": 1.11, "alignment": "staggered (type II), with the lower conduction edge in BaMoO₄ and the higher valence edge in AlInP₂"}, "standard_errors": {}, "definitions": {"valence_offset_eV": "The film's valence edge less the substrate's.", "conduction_offset_eV": "The film's conduction edge less the substrate's.", "work_of_separation_J_per_m2": "The energy to part the interface into two relaxed slabs, with the film still strained.", "shortest_distance_across_A": "The shortest distance between an atom of the substrate and one of the film.", "interface_dipole_eV": "How far joining raises the film's levels against the substrate's, from where a common vacuum level puts them."}, "search": ["the learned potential PET-MAD, with D3's dispersion, relaxed 32 placings, and has a work of separation of 0.88 J/m² for this one", "BaMoO₄ ends, before relaxing and in one cell of its face, in O₂, BaMo at 1.0 Å, O₂ at 2.0 Å", "AlInP₂(001) is made neutral by a partly filled outer plane, and ends, before relaxing and in 2 cells of its face, in In, P₂ at 1.5 Å, Al₂ at 2.8 Å", "AlInP₂'s indices are on its ordered cell's axes, and its (001) is the (100) face of its parent zincblende"], "other_endings": [], "bonding": "shortest distance across 2.37 Å (In–O, the film's atom first); contacts within 1.17 times their covalent radii and 0.7 Å of both atoms' shortest: In–O 6.4 per nm² at 2.37 Å, P–Ba 6.4 per nm² at 3.62–3.63 Å", "structure": {"cell_A": [[5.588, 0.0, 0.0], [0.0, 5.588, 0.0], [0.0, 0.0, 53.76]], "symbols": "O O Ba Mo O O O O Ba Mo O O O O Ba Mo O O O O Ba Mo O O O O Ba Mo O O O O Ba Mo O O In P P Al Al P P In In P P Al Al P P In In P P Al Al P P In In P P Al Al P P In", "substrate_atoms": 36, "positions_from_the_learned_potential_A": [[1.22, 3.56, 6.76], [4.35, 2.03, 6.76], [2.79, 5.59, 7.69], [5.58, 2.79, 7.75], [4.81, 4.1, 8.69], [0.78, 1.48, 8.69], [3.49, 1.49, 9.86], [2.09, 4.09, 9.86], [5.59, 0.0, 10.84], [2.79, 2.79, 10.84], [1.5, 2.1, 11.83], [4.09, 3.49, 11.83], [4.09, 0.69, 13.0], [1.5, 4.9, 13.0], [0.0, 2.79, 13.99], [2.79, 0.0, 13.99], [2.1, 1.3, 14.99], [3.49, 4.29, 14.99], [0.69, 4.29, 16.16], [4.9, 1.3, 16.16], [2.79, 2.79, 17.15], [0.0, 0.0, 17.15], [4.29, 4.9, 18.14], [1.3, 0.69, 18.14], [1.3, 3.49, 19.31], [4.29, 2.1, 19.31], [2.79, 5.59, 20.26], [0.0, 2.79, 20.3], [4.91, 4.09, 21.3], [0.69, 1.5, 21.3], [3.48, 1.48, 22.49], [2.13, 4.11, 22.5], [5.59, 5.58, 23.46], [2.8, 2.79, 23.46], [1.44, 2.08, 24.37], [4.18, 3.48, 24.37], [2.8, 5.57, 47.0], [1.15, 1.65, 46.68], [4.47, 3.92, 46.68], [2.81, 2.78, 45.31], [0.01, 5.57, 45.31], [4.19, 1.37, 43.97], [1.42, 4.19, 43.97], [2.81, 5.57, 42.41], [0.01, 2.78, 42.41], [1.41, 1.38, 40.84], [4.2, 4.18, 40.84], [2.81, 2.78, 39.53], [0.01, 5.57, 39.53], [4.2, 1.38, 38.21], [1.41, 4.17, 38.21], [2.81, 5.57, 36.64], [0.01, 2.78, 36.64], [1.41, 1.38, 35.08], [4.2, 4.18, 35.08], [2.81, 2.78, 33.76], [0.01, 5.57, 33.76], [4.2, 1.38, 32.45], [1.41, 4.17, 32.45], [2.8, 5.58, 30.83], [0.01, 2.78, 30.88], [1.4, 1.43, 29.31], [4.21, 4.14, 29.31], [2.81, 2.79, 27.93], [0.01, 5.58, 28.02], [3.99, 1.08, 26.64], [1.63, 4.49, 26.64], [0.01, 2.78, 26.07]], "relaxed_positions_A": [[1.22, 3.56, 6.76], [4.35, 2.03, 6.76], [2.79, 5.59, 7.69], [5.58, 2.79, 7.75], [4.81, 4.1, 8.69], [0.78, 1.48, 8.69], [3.49, 1.49, 9.86], [2.09, 4.09, 9.86], [5.59, 0.0, 10.84], [2.79, 2.79, 10.84], [1.5, 2.1, 11.83], [4.09, 3.49, 11.83], [4.09, 0.69, 13.0], [1.5, 4.9, 13.0], [0.0, 2.79, 13.99], [2.79, 0.0, 13.99], [2.1, 1.3, 14.99], [3.49, 4.29, 14.99], [0.69, 4.29, 16.16], [4.9, 1.3, 16.16], [2.79, 2.79, 17.15], [0.0, 0.0, 17.15], [4.29, 4.9, 18.14], [1.3, 0.69, 18.14], [1.3, 3.49, 19.31], [4.29, 2.1, 19.31], [2.79, 5.59, 20.29], [0.0, 2.79, 20.31], [4.91, 4.09, 21.3], [0.69, 1.5, 21.3], [3.5, 1.49, 22.44], [2.1, 4.1, 22.45], [5.59, 5.59, 23.52], [2.8, 2.79, 23.41], [1.45, 2.09, 24.34], [4.15, 3.49, 24.34], [2.79, 5.58, 46.97], [1.14, 1.66, 46.65], [4.46, 3.93, 46.65], [2.81, 2.79, 45.27], [0.01, 5.58, 45.27], [4.19, 1.38, 43.94], [1.42, 4.2, 43.94], [2.8, 5.58, 42.38], [0.01, 2.79, 42.38], [1.4, 1.39, 40.81], [4.2, 4.19, 40.81], [2.8, 2.79, 39.49], [0.01, 5.58, 39.49], [4.2, 1.39, 38.18], [1.41, 4.18, 38.18], [2.8, 5.58, 36.61], [0.01, 2.79, 36.61], [1.4, 1.39, 35.04], [4.2, 4.19, 35.04], [2.8, 2.79, 33.73], [0.01, 5.58, 33.73], [4.2, 1.39, 32.42], [1.41, 4.18, 32.42], [2.8, 5.58, 30.83], [0.01, 2.79, 30.87], [1.4, 1.43, 29.28], [4.21, 4.15, 29.28], [2.8, 2.79, 27.91], [0.01, 5.58, 28.0], [3.99, 1.08, 26.59], [1.62, 4.5, 26.59], [0.01, 2.79, 26.08]], "largest_force_eV_per_A": 0.049}, "notes_on_the_results": {"known_limit": "Our DFT code often warns that a k-mesh, which is shifted off Γ, lacks the crystal's symmetry. For 107 bulk crystals with that warning, the HSE06 gaps were within 0.1 eV of VASP's. Its effect on the slabs is untested. ", "warnings": ["AlInP₂'s bare levels, and so the dipole, are those of its partly filled plane, and may be far from a real surface's. So may the line-up, where the crystals hardly bond."]}, "run_times": ["structure search with the learned potential PET-MAD and D3 (68 atoms): 133 s on 16 vCPUs (AMD EPYC).", "r²SCAN+rVV10 potentials and edges of a bulk crystal in our DFT code, 2 runs (4 to 12 atoms): 5 to 6 s each on 16 vCPUs (AMD EPYC).", "HSE06 band edges of a bulk crystal in our DFT code, 2 runs (4 to 12 atoms): 7 to 9 s each on 16 vCPUs (AMD EPYC).", "r²SCAN+rVV10 relaxation of a slab in our DFT code, 3 runs (32 to 68 atoms): 29 to 181 s each on 16 vCPUs (AMD EPYC, Intel Xeon).", "r²SCAN+rVV10 single point of a slab in our DFT code, 3 runs (32 to 68 atoms): 13 to 47 s each on 16 vCPUs (AMD EPYC, Intel Xeon)."]}